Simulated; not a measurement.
{"material": "P6₃/mmc Re(0001) on P4₂/mnm SnO₂(101)", "family": "metals on semiconductors and insulators", "design": {"substrate": "SnO2", "film": "Re", "fit": 1}, "method": "One abrupt interface between two stoichiometric slabs in vacuum, at 0 K, with the film strained to the substrate. Indices are on the axes of each space group's standard setting. Each crystal was relaxed beforehand in r²SCAN+rVV10 in VASP. The learned potential PET-MAD ranked its faces and endings, and with D3 chose the arrangement, and but for magnetic metals and some other magnets set the film's thinning and inner displacements and each slab's far face, which DFT holds as they are. r²SCAN+rVV10 in our DFT code (PAW, 480 eV, dipole correction) relaxed up to 6 Å on each side of the interface, and the same atoms of each slab alone, for up to three pairs of endings. The values are those of the pair with the highest work of separation less the cost of its two cuts, which is the potential's less what the bare slabs gain in DFT. Band edges are those of the unstrained bulk crystals in HSE06, plus any spin–orbit shift from r²SCAN in VASP, lined up by the atoms' potentials in each slab's middle, and followed to the interface along any field there.", "check_against_measurements": {"summary": "The barriers were compared with published measurements on 249 pairs, whatever face was measured and with a pair's two barriers related by its measured gap, and were 0.45 eV off for electrons and 0.53 for holes (root mean square), with the largest misses on wide gaps. Their differences between two substrates under one metal beat predicting none, though for electrons only narrowly without the gaps of over 5 eV, but those between two metals on one substrate didn't: they were 0.44 eV off against 0.38, though 70% of those measured at 0.2 eV or more had the right sign. The works were compared with those of 62 pairs, mostly from liquid drops on ceramics or glass and then raised by 28% (the median by which the solid metals' calculated surface energies exceed their liquids' measured surface tensions), and were 0.76 J/m² too high on average, most of all on nitrides, SiC and diamond, and their differences were worse than predicting none (1.04 against 0.54 J/m²). The dipole is unchecked. Where two metals' barriers were calculated to differ by 0.65 eV or more, the measured difference was typically a third of that, so a ranking of metals is the calculation's, and may not hold in real contacts. The 25 electron barriers that were calculated at 0.6 eV or less, with 1.5 eV or more for holes, were 0.5 eV too low on average. About a fifth of the library was added after this comparison: most of its magnets, ordered alloys and semimetals, every crystal of over 24 atoms, and those with Pr, Nd or a noble gas. Eleven electron barriers with those metals, seven of them Cr's, were then 0.77 eV off, or 0.43 without Cr on BN, which was 2.2 eV too low. Three more were stopped unfinished.", "properties": {"electron barrier": {"bar": "missed, with an error in a change of substrate of 0.63 eV, against a bar of 0.40 and 1.31 for predicting no change", "least_change_taken_as_resolved": "0.65 eV"}, "hole barrier": {"bar": "missed, with an error in a change of substrate of 0.80 eV, against a bar of 0.40 and 1.71 for predicting no change", "least_change_taken_as_resolved": "0.8 eV"}}, "failed": {"a barrier's change between two metals on one substrate": "an error of 0.44 eV, against a bar of 0.40 and 0.38 for predicting no change", "work of separation": "an error in a change of 1.04 J/m², against a bar of 0.45 and 0.54 for predicting no change"}}, "known_limit": "Against measurements of liquid metals on crystals with a gap, this method's works of separation did worse than predicting no change. They are those of ideal, clean faces, and can be many times the measured ones, above all on diamond, SiC and nitrides.", "warnings": ["Nothing tests how far the two crystals would react in time, or whether this interface could be grown. Other faces, endings or oxygen contents can give very different values."], "caution": "Some of these results are doubtful; see the notes after them.", "substrate": {"formula": "SnO2", "space_group": "P4_2/mnm", "lattice_lengths_A": [4.752, 4.752, 3.205], "face": "(101)", "cells_in_the_ending": 1, "outer_planes_before_relaxing": "O₂, Sn₂ at 0.8 Å, O₂ at 1.6 Å, O₂ at 2.7 Å", "on_the_relaxed_bare_face": "each element's outermost atom lies at a depth of 0.0 Å for O and 0.9 Å for Sn", "hse06_gap_eV": 2.85, "r2scan_rvv10_gap_without_spin_orbit_coupling_eV": 1.75, "spin_orbit_coupling_included": true, "bare_ionisation_energy_eV": 8.7, "bare_electron_affinity_eV": 5.85}, "film": {"formula": "Re", "space_group": "P6_3/mmc", "lattice_lengths_A": [2.751, 2.751, 4.448], "face": "(0001)", "cells_in_the_ending": 1, "outer_planes_before_relaxing": "Re, Re at 2.2 Å", "note": "The lattice lengths are the unstrained crystal's, and the bare levels the strained film's.", "bare_work_function_eV": 4.93}, "fit": "4 cells of Re(0001) on 1 of SnO₂(101), with [1-100] along [010], in 27.2 Å² and 66 atoms; the film is strained by +4.2% and −0.3% in the plane and −1.2% along its normal", "values": {"electron_barrier_eV": -0.02, "hole_barrier_eV": 2.87, "work_of_separation_J_per_m2": 3.22, "shortest_distance_across_A": 2.01, "interface_dipole_eV": -0.9}, "standard_errors": {"electron_barrier_eV": 0.2, "hole_barrier_eV": 0.2, "interface_dipole_eV": 0.2}, "definitions": {"electron_barrier_eV": "The substrate's conduction edge less the Fermi level.", "hole_barrier_eV": "The Fermi level less the substrate's valence edge.", "work_of_separation_J_per_m2": "The energy to part the interface into two relaxed slabs, with the film still strained.", "shortest_distance_across_A": "The shortest distance between an atom of the substrate and one of the film.", "interface_dipole_eV": "How far joining raises the film's levels against the substrate's, from where a common vacuum level puts them.", "standard_errors": "Rough allowances for tied endings, a field in a slab, charge in r²SCAN's bands or a semimetal's gap on the k-mesh. They aren't statistical, and leave out the method's own error."}, "search": ["the learned potential PET-MAD, with D3's dispersion, relaxed 32 placings, and has a work of separation of 3.43 J/m² for this one", "SnO₂ ends, before relaxing and in one cell of its face, in O₂, Sn₂ at 0.8 Å, O₂ at 1.6 Å, O₂ at 2.7 Å", "Re ends, before relaxing and in one cell of its face, in Re, Re at 2.2 Å"], "other_endings": [], "bonding": "shortest distance across 2.01 Å (Re–O, the film's atom first); contacts within 1.17 times their covalent radii and 0.7 Å of both atoms' shortest: Re–O 18.4 per nm² at 2.01–2.21 Å, Re–Sn 3.7 per nm² at 2.72 Å", "structure": {"cell_A": [[4.752, 0.0, 0.0], [0.0, 5.732, 0.0], [0.0, 0.0, 43.2]], "symbols": "O O Sn Sn O O O O Sn Sn O O O O Sn Sn O O O O Sn Sn O O O O Sn Sn O O O O Sn Sn O O O O Sn Sn O O Re Re Re Re Re Re Re Re Re Re Re Re Re Re Re Re Re Re Re Re Re Re Re Re", "substrate_atoms": 42, "positions_from_the_learned_potential_A": [[1.49, 3.85, 6.5], [0.88, 0.99, 6.51], [0.18, 5.09, 7.38], [2.19, 2.23, 7.38], [3.29, 0.51, 8.08], [3.84, 3.38, 8.08], [1.46, 2.03, 9.26], [0.92, 4.89, 9.26], [4.72, 3.22, 9.99], [2.41, 0.36, 9.99], [3.3, 4.43, 10.8], [3.82, 1.57, 10.81], [1.45, 0.23, 11.83], [0.92, 3.1, 11.83], [0.0, 1.44, 12.65], [2.38, 4.3, 12.65], [3.3, 2.64, 13.46], [3.83, 5.51, 13.46], [1.45, 4.17, 14.49], [0.92, 1.31, 14.49], [0.0, 5.38, 15.3], [2.38, 2.51, 15.3], [3.3, 0.85, 16.11], [3.83, 3.71, 16.11], [1.45, 2.38, 17.15], [0.92, 5.25, 17.15], [0.0, 3.58, 17.96], [2.38, 0.72, 17.96], [3.3, 4.79, 18.77], [3.83, 1.92, 18.77], [1.46, 0.59, 19.81], [0.92, 3.44, 19.8], [4.73, 1.77, 20.6], [2.39, 4.65, 20.59], [3.33, 3.02, 21.5], [3.82, 0.14, 21.49], [1.41, 4.51, 22.36], [0.88, 1.68, 22.44], [0.11, 0.01, 23.31], [2.31, 2.86, 23.26], [3.03, 0.94, 24.11], [0.02, 3.09, 24.73], [0.03, 3.18, 36.7], [4.02, 4.61, 34.62], [0.04, 3.18, 32.38], [4.0, 4.62, 30.21], [0.03, 3.18, 28.04], [4.05, 4.6, 25.89], [0.03, 0.32, 36.7], [4.02, 1.75, 34.62], [0.04, 0.31, 32.38], [4.0, 1.74, 30.2], [0.07, 0.3, 27.99], [4.0, 1.62, 25.9], [2.4, 4.62, 36.7], [1.64, 0.32, 34.62], [2.41, 4.61, 32.38], [1.64, 0.32, 30.24], [2.41, 4.63, 27.93], [1.79, 0.3, 25.74], [2.4, 1.75, 36.7], [1.64, 3.18, 34.62], [2.41, 1.75, 32.38], [1.64, 3.18, 30.2], [2.41, 1.72, 27.94], [1.7, 3.18, 25.88]], "relaxed_positions_A": [[1.49, 3.85, 6.5], [0.88, 0.99, 6.51], [0.18, 5.09, 7.38], [2.19, 2.23, 7.38], [3.29, 0.51, 8.08], [3.84, 3.38, 8.08], [1.46, 2.03, 9.26], [0.92, 4.89, 9.26], [4.72, 3.22, 9.99], [2.41, 0.36, 9.99], [3.3, 4.43, 10.8], [3.82, 1.57, 10.81], [1.45, 0.23, 11.83], [0.92, 3.1, 11.83], [0.0, 1.44, 12.65], [2.38, 4.3, 12.65], [3.3, 2.64, 13.46], [3.83, 5.51, 13.46], [1.45, 4.17, 14.49], [0.92, 1.31, 14.49], [0.0, 5.38, 15.3], [2.38, 2.51, 15.3], [3.3, 0.85, 16.11], [3.83, 3.71, 16.11], [1.45, 2.38, 17.15], [0.92, 5.25, 17.15], [0.0, 3.58, 17.96], [2.38, 0.72, 17.96], [3.3, 4.79, 18.77], [3.83, 1.92, 18.77], [1.46, 0.59, 19.8], [0.93, 3.43, 19.79], [4.73, 1.78, 20.61], [2.39, 4.66, 20.61], [3.32, 3.02, 21.49], [3.82, 0.14, 21.48], [1.38, 4.5, 22.35], [0.88, 1.68, 22.44], [0.12, 0.02, 23.33], [2.31, 2.86, 23.27], [3.05, 0.92, 24.11], [0.01, 3.14, 24.78], [0.04, 3.2, 36.72], [4.03, 4.63, 34.65], [0.05, 3.2, 32.41], [4.08, 4.64, 30.28], [0.04, 3.2, 28.05], [4.04, 4.6, 25.95], [0.04, 0.33, 36.72], [4.03, 1.77, 34.65], [0.05, 0.33, 32.41], [4.08, 1.75, 30.28], [0.09, 0.34, 27.99], [3.96, 1.67, 25.94], [2.42, 4.63, 36.72], [1.66, 0.33, 34.65], [2.43, 4.63, 32.41], [1.7, 0.33, 30.29], [2.41, 4.63, 28.0], [1.77, 0.28, 25.8], [2.42, 1.77, 36.72], [1.66, 3.2, 34.65], [2.43, 1.76, 32.41], [1.7, 3.19, 30.27], [2.4, 1.77, 27.97], [1.71, 3.22, 25.9]], "largest_force_eV_per_A": 0.074}, "notes_on_the_results": {"warnings": ["The Fermi level has reached r²SCAN's own conduction band, whose carriers hold it back, so the barriers are less sure. The edges are read just behind the relaxed atoms.", "A negative barrier's size isn't reliable, since the edges were corrected after the charge had settled, and the k-mesh misses the band's extremum. It means that there is little or no barrier, and that the other is about the gap.", "The joined cell has rearranged, moving an atom of O in SnO₂ by 1.5 Å, and another search could end elsewhere.", "The crystals have begun to react or mix, and the values include that. These atoms have lost at least half of their shortest bonds to their own crystal, and are bonded to the other: 1 O of SnO₂ (from Sn to Re)."]}, "run_times": ["structure search with the learned potential PET-MAD and D3 (66 atoms): 170 s on 16 vCPUs (AMD EPYC).", "r²SCAN+rVV10 potentials and edges of a bulk crystal in our DFT code (6 atoms): 6 s on 16 vCPUs (Intel Xeon).", "HSE06 band edges of a bulk crystal in our DFT code (6 atoms): 5 s on 16 vCPUs (AMD EPYC).", "r²SCAN+rVV10 relaxation of a slab in our DFT code, 3 runs (24 to 66 atoms): 34 to 495 s each on 16 vCPUs (AMD EPYC, Intel Xeon).", "r²SCAN+rVV10 single point of a slab in our DFT code, 3 runs (24 to 66 atoms): 40 to 276 s each on 16 vCPUs (Intel Xeon)."]}